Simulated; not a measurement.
{"capacitor": "A film of polar (Pca2₁) Hf₀.₅Zr₀.₅O₂ (001), 8 cation planes thick, at the polar bulk's lattice, between Ru(0001) electrodes, polarised upwards, with one O moved from the film's outermost layer into the electrode at the bottom face", "model": "It's a periodic stack at 0 K, which starts as one domain with abrupt, coherent interfaces, though the search may move their outermost anions. One slab of the electrode joins the film's top to the next image's bottom, which shorts the capacitor. The cell's area is 79.2 Å², each plane has 6 of the film's cations, and the electrodes are strained onto it. The alloy is one ordered arrangement, with the same composition in every layer, so its gap can differ from a random alloy's. Unless a change is named, the film starts stoichiometric, with each face ending in half of a plane of O, one for each outermost cation. Polarisation is counted from the cubic fluorite's, with every O kept between its two planes of cations.", "method": "Plane-wave PAW DFT in VASP 6.6.1 at 520 eV, with 3 irreducible k-points, Gaussian smearing of 0.15 eV and no spin. For each face the learned potential PET-MAD proposed structures, from a basin-hopping search of the registry and the outermost atoms' places, at one orientation of the electrode. Where it found several low ones, they were ranked by three DFT steps each, in a film of 6 cation planes whose middle was held as in the bulk. The whole stack's atoms and its third cell vector were then relaxed in r²SCAN+rVV10, with PET-MAD proposing the steps. Every other method is a single point on that structure. In that relaxed stack PET-MAD tried 18 anions to take and 24 places for the atom. After three DFT steps its best starts had 0.00 eV, -0.06 eV (where the defect left its sort of site), 0.00 eV, -0.00 eV (where the defect left its sort of site) and -0.22 eV (where the defect left its sort of site) over the one that was relaxed in r²SCAN+rVV10, as a neutral cell. The defect repeats every 79 Å² (1.3×10¹⁴ cm⁻²), with its nearest image 7.3 Å away. A defect can trade electrons with the electrodes, and a charged one is then a sheet of charge, which can cost more than a dilute one would. No atom enters or leaves the cell. Where atoms took each other's sites, the defect is given where it ended. The emptied site is carried with the cation planes beside it. The bands' shifts are those of the electrostatic potential at the cations. A barrier is the distance from the Fermi level to the film's band edge, extrapolated to its outermost cations along the straight line of the electrostatic potential at its middle's atoms, whose slope is the field. In a polar (001) fluorite that line is fitted with a tail from each face, which falls to 31% a plane, so its field is the one that the middle would have without the faces' distortions. r²SCAN+rVV10's edges are those of a crystal that repeats the film's middle, on a Γ-centred mesh and without spin–orbit coupling. A layer's offset is null where it lacks a fifth or more of the bulk's anions. The outermost layer has the O on both sides of the outermost cations.", "known_errors": "Against measurements of which electrode takes more oxygen from Hf₀.₅Zr₀.₅O₂, three of four pairs are in the right order, which just misses our mark. TiN rightly comes before RuO₂, Mo and Pt, but W wrongly comes after Pt, by 0.3 eV (9%). Faces of nearly the same energy can have very different barriers, and the search can miss a lower one. Between HfO₂, Hf₀.₅Zr₀.₅O₂ and ZrO₂ on one electrode, beyond the usual shift between those films, 30% of the barriers differed by over 0.25 eV (14% of their mean), and the worst by 2.5 eV, which can reverse the change on switching. So such a difference may come from the face that was found, and not from the film or electrode.", "numerical_checks": "The relaxation took 6 DFT points, and left a largest force of 0.024 eV/Å. A single point with spin ended with no moment over 0.05 µB.", "doubts": ["The electrode is strained by up to 5.9%."], "the_film's_bulk": {"lattice": "stress-free", "atoms_in_its_cell": 12, "that_cell's_r²SCAN+rVV10_edges_A": [5.245, 5.035, 5.057], "angles_deg": [90.0, 90.0, 90.0], "gaps_eV": {"r²SCAN+rVV10": 4.59, "PBEsol": 4.03, "LDA": 3.97, "RPBE": 4.14, "TASK": 5.33, "HSE06": 5.75}, "the_polar_phase's_r²SCAN+rVV10_polarisation_across_the_film_uC_per_cm2": 54.7, "its_PBEsol_optical_permittivity": 5.22}, "the_electrodes": {"crystal": "hcp Ru", "face": "Ru(0001)", "r²SCAN+rVV10_bulk_a_b_c_A": [2.699, 2.699, 4.255], "principal_strains_to_fit_the_film_percent": [2.7, -5.9], "atomic_planes": 6, "atoms_in_its_first_plane": {"Ru": 13}}, "energy_to_make_it_eV": {"r²SCAN+rVV10": 3.85, "PBEsol": 3.85, "LDA": 3.77, "RPBE": 3.98, "the_methods_agree_in_sign": "yes", "PBEsol_on_a_finer_k-mesh": 3.85}, "without_the_defect": {"outcome": "It stays polar, with 107% of the bulk's polarisation across its middle.", "r²SCAN+rVV10_barriers_at_the_bottom_and_top_eV": {"for_electrons": [2.04, 2.52], "for_holes": [2.58, 2.1]}, "r²SCAN+rVV10_upward_field_MV_per_cm": 2.7}, "r²SCAN+rVV10_surroundings": {"the_emptied_site": {"height_above_the_bottom_cation_plane_A": -1.31, "its_nearest_atoms_before_A": "Ru 2.08; Hf 2.15; Zr 2.15; Ru 2.20; O 2.39; O 2.71; O 2.85; Ru 2.88", "and_after_A": "Ru 1.96; O 2.06; Hf 2.22; O 2.23; Zr 2.24; Ru 2.32; O 2.60; Ru 2.81"}, "the_moved_or_added_atom": {"height_above_the_bottom_cation_plane_A": -3.45, "its_nearest_atoms_A": "Ru 1.99; Ru 2.00; Ru 2.01; Ru 2.03; O 2.34; Ru 2.51; Ru 2.55; Ru 2.73", "Bader_charge_e": -0.91, "depth_past_the_electrode's_first_plane_of_metal_A": 0.5}, "electrons_that_the_electrode's_own_atoms_gain_at_the_bottom_and_top_by_Bader": [-0.02, 0.03], "cation_planes_from_the_bottom": {"height_A": [0.0, 2.51, 5.04, 7.56, 10.09, 12.6, 15.1, 17.52], "cations'_offset_above_their_layer's_anions_A": [null, 0.31, 0.32, 0.32, 0.32, 0.33, 0.35, null], "that_offset_in_the_bulk_A": [0.29, 0.29, 0.29, 0.29, 0.29, 0.29, 0.29, 0.29], "states_at_the_Fermi_level_per_eV_and_cation": [0.06, 0.0038, 0.00022, 1.8e-05, 4.9e-05, 0.00056, 0.0061, 0.14], "cations'_mean_Bader_charge_e": [2.53, 2.67, 2.67, 2.67, 2.67, 2.67, 2.67, 2.42], "that_offset_without_the_defect_A": [null, 0.3, 0.31, 0.31, 0.31, 0.32, 0.34, null], "the_defect's_shift_of_the_bands_against_the_Fermi_level_eV": [-0.08, -0.11, -0.11, -0.08, -0.05, -0.02, -0.01, 0.01]}}, "r²SCAN+rVV10_structure": {"formula": "O96Zr24Hf24Ru78", "cell_A": [[5.247, 5.035, 0.0], [-5.242, 10.07, 0.0], [-0.783, -3.128, 33.744]], "only_these_atoms_are_printed": "those within 4.5 Å of the defect", "the_emptied_site_x_y_z_A": [1.3, 6.26, -1.31], "atoms_x_y_z_A": "Ru -1.94 8.57 -7.34; Ru 0.87 12.44 -7.32; Ru -3.97 10.13 -7.30; Ru -2.87 7.25 -5.26; Ru -2.44 10.04 -5.24; Ru 0.42 13.88 -5.24; Ru 1.17 4.21 -5.19; Ru -0.45 8.44 -5.16; Ru 1.97 9.63 -5.15; Ru -2.08 12.68 -5.12; Ru 3.60 5.37 -5.09; Ru -0.85 5.72 -5.09; Ru -0.02 11.21 -5.07; Ru 1.57 6.87 -5.06; Ru 0.78 1.44 -5.05; O -3.93 8.62 -3.45; Ru 4.05 3.89 -3.10; Ru 0.46 9.65 -3.10; Ru -1.93 8.59 -3.10; Ru -0.03 6.96 -3.08; Ru -2.41 5.89 -3.08; Ru -1.63 11.28 -3.06; Ru 1.66 2.77 -3.03; Ru 4.43 6.56 -3.02; Ru 2.48 8.18 -2.98; Ru 2.09 5.50 -2.92; Ru -0.43 4.35 -2.92; Ru -3.98 10.36 -2.49; Ru 0.58 12.07 -2.49; O 1.09 4.05 -1.48; O 1.33 8.86 -1.28; O -1.41 8.76 -1.14; O -4.16 8.69 -1.12; O 3.73 3.92 -1.11; Zr 2.59 2.61 -0.04; Zr 2.52 7.64 -0.03; Hf -0.02 9.96 -0.03; Hf -0.02 5.02 -0.01; Zr -2.68 7.74 0.05; Hf -0.07 14.98 0.06; O -1.77 5.97 0.56; O 0.84 6.68 0.66; O 3.45 5.98 0.68; O -1.11 3.58 1.01; O 1.49 4.04 1.15; O 1.49 9.02 1.23; O -1.10 8.65 1.29; Zr 2.90 4.98 2.52; Hf 0.29 7.71 2.55"}, "notes_on_the_results": {"doubts": ["At one face or both, the electrode's atoms moved by a median of up to 0.3 Å against the film, so the energy includes its sliding or rearranging."]}, "run_times": ["r²SCAN+rVV10 relaxation of the film's bulk crystal in VASP (12 atoms): 974 s on 32 vCPUs (AMD EPYC).", "r²SCAN+rVV10, PBEsol, LDA, RPBE, TASK band edges of the film's bulk crystal in VASP (12 atoms): 110 s on 32 vCPUs (AMD EPYC).", "HSE06 band edges of the film's bulk crystal in VASP (12 atoms): 2,856 s on 32 vCPUs (AMD EPYC).", "r²SCAN+rVV10 Berry phases and PBEsol optical permittivity of the film's bulk crystal in VASP (12 atoms): 1,084 s on 32 vCPUs (AMD EPYC).", "r²SCAN+rVV10 relaxation of an electrode's bulk crystal in VASP (2 atoms): 217 s on 16 vCPUs (AMD EPYC).", "search for an interface's structure with the learned potential PET-MAD, 2 runs (150 atoms): 1,034 to 1,069 s each on 32 vCPUs (AMD EPYC).", "first relaxation of a capacitor with the learned potential PET-MAD, 8 runs (186 to 222 atoms): 15 to 24 s each on 8 vCPUs (Intel Xeon).", "r²SCAN+rVV10 relaxation of a capacitor in VASP, with steps from PET-MAD, 14 runs (186 to 222 atoms): 4,810 to 9,560 s each on 32 vCPUs (AMD EPYC, Intel Xeon).", "search for a defect's site with the learned potential PET-MAD, 3 runs (222 atoms): 383 to 757 s each on 32 vCPUs (AMD EPYC, Intel Xeon).", "r²SCAN+rVV10 single point of a capacitor in VASP, with Bader charges by critic2, 2 runs (222 atoms): 2,501 to 5,350 s each on 32 vCPUs (AMD EPYC).", "PBEsol, LDA, RPBE single points of a capacitor in VASP, 2 runs (222 atoms): 2,985 to 5,647 s each on 32 vCPUs (AMD EPYC).", "PBEsol single point of a capacitor in VASP, 2 runs (222 atoms): 2,924 to 3,079 s each on 32 vCPUs (AMD EPYC).", "r²SCAN+rVV10 single point of a capacitor with spin in VASP, 2 runs (222 atoms): 11,324 to 11,811 s each on 32 vCPUs (AMD EPYC).", "TASK single point of a capacitor in VASP (222 atoms): 5,675 s on 32 vCPUs (AMD EPYC).", "r²SCAN+rVV10 band edges and Berry phase of a crystal that repeats the film's middle in VASP (12 atoms): 104 s on 32 vCPUs (AMD EPYC)."]}